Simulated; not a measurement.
{"material": "P-3m1 PtS₂(0001) on R-3 ScCl₃(0001)", "family": "junctions of semiconductors and insulators", "design": {"substrate": "ScCl3", "film": "PtS2", "fit": 1}, "method": "One abrupt interface between two stoichiometric slabs in vacuum, at 0 K, with the film strained to the substrate. Indices are on the axes of each space group's standard setting. Each crystal was relaxed beforehand in r²SCAN+rVV10 in VASP. The learned potential PET-MAD ranked its faces and endings, and with D3 chose the arrangement, and but for magnetic metals and some other magnets set the film's thinning and inner displacements and each slab's far face, which DFT holds as they are. r²SCAN+rVV10 in our DFT code (PAW, 480 eV, dipole correction) relaxed up to 6 Å on each side of the interface, and the same atoms of each slab alone, for up to three pairs of endings. The values are those of the pair with the highest work of separation less the cost of its two cuts, which is the potential's less what the bare slabs gain in DFT. Band edges are those of the unstrained bulk crystals in HSE06, plus any spin–orbit shift from r²SCAN in VASP, lined up by the atoms' potentials in each slab's middle, and followed to the interface along any field there.", "check_against_measurements": {"summary": "The valence offsets were compared with published measurements on 103 pairs, whatever face was measured, and the conduction offsets on 40, many of them derived from measured gaps. They were 0.91 and 0.93 eV off (root mean square). Half of the valence offsets were within 0.38 eV, but 19 missed by over 1 eV, and the worst by 3.9 eV. Sorted afterwards, those with a face that is said to be made neutral by a partly filled plane, or with a warning of a field, did no better than predicting no change, and those with a gap of over 6 eV were about 1.2 eV off. The work and the dipole are unchecked. About a fifth of the library was added after this comparison: most of its magnets, ordered alloys and semimetals, every crystal of over 24 atoms, and those with Pr, Nd or a noble gas.", "properties": {"valence offset": {"bar": "missed, with a mean error in a change of 0.92 eV, against a bar of 0.35 and 1.76 for predicting no change", "least_change_taken_as_resolved": "0.95 eV"}, "conduction offset": {"bar": "missed, with a mean error in a change of 0.70 eV, against a bar of 0.35 and 1.42 for predicting no change", "least_change_taken_as_resolved": "0.95 eV"}}}, "known_limit": "Our DFT code often warns that a k-mesh, which is shifted off Γ, lacks the crystal's symmetry. For 107 bulk crystals with that warning, the HSE06 gaps were within 0.1 eV of VASP's. Its effect on the slabs is untested.", "warnings": ["Nothing tests how far the two crystals would react in time, or whether this interface could be grown. Other faces, endings or oxygen contents can give very different values."], "substrate": {"formula": "ScCl3", "space_group": "R-3", "lattice_lengths_A": [6.348, 6.348, 17.608], "face": "(0001)", "cells_in_the_ending": 1, "outer_planes_before_relaxing": "Cl₃, Sc₂ at 1.4 Å, Cl₃ at 2.8 Å", "on_the_relaxed_bare_face": "each element's outermost atom lies at a depth of 0.0 Å for Cl and 1.4 Å for Sc", "hse06_gap_eV": 5.15, "r2scan_rvv10_gap_without_spin_orbit_coupling_eV": 4.08, "spin_orbit_coupling_included": false, "bare_ionisation_energy_eV": 8.86, "bare_electron_affinity_eV": 3.7}, "film": {"formula": "PtS2", "space_group": "P-3m1", "lattice_lengths_A": [3.556, 3.556, 5.094], "face": "(0001)", "cells_in_the_ending": 1, "outer_planes_before_relaxing": "S, Pt at 1.2 Å, S at 2.5 Å", "on_the_relaxed_bare_face": "each element's outermost atom lies at a depth of 0.0 Å for S and 1.2 Å for Pt", "note": "The lattice lengths are the unstrained crystal's, and the bare levels the strained film's.", "hse06_gap_eV": 1.2, "r2scan_rvv10_gap_without_spin_orbit_coupling_eV": 0.73, "spin_orbit_coupling_included": true, "bare_ionisation_energy_eV": 6.03, "bare_electron_affinity_eV": 4.83}, "fit": "3 cells of PtS₂(0001) on 1 of ScCl₃(0001), with [01-10] along [1-210], in 34.9 Å² and 77 atoms; the film is strained by +3.1% and +3.1% in the plane and −5.0% along its normal", "values": {"valence_offset_eV": 3.0, "conduction_offset_eV": -0.95, "work_of_separation_J_per_m2": 0.25, "shortest_distance_across_A": 3.6, "interface_dipole_eV": 0.17, "alignment": "straddling (type I), with the lower conduction edge in PtS₂ and the higher valence edge in PtS₂"}, "standard_errors": {}, "definitions": {"valence_offset_eV": "The film's valence edge less the substrate's.", "conduction_offset_eV": "The film's conduction edge less the substrate's.", "work_of_separation_J_per_m2": "The energy to part the interface into two relaxed slabs, with the film still strained.", "shortest_distance_across_A": "The shortest distance between an atom of the substrate and one of the film.", "interface_dipole_eV": "How far joining raises the film's levels against the substrate's, from where a common vacuum level puts them."}, "search": ["the learned potential PET-MAD, with D3's dispersion, relaxed 32 placings, and has a work of separation of 0.27 J/m² for this one", "ScCl₃ ends, before relaxing and in one cell of its face, in Cl₃, Sc₂ at 1.4 Å, Cl₃ at 2.8 Å", "PtS₂ ends, before relaxing and in one cell of its face, in S, Pt at 1.2 Å, S at 2.5 Å"], "other_endings": [], "bonding": "shortest distance across 3.60 Å (S–Cl, the film's atom first); contacts within 1.17 times their covalent radii and 0.7 Å of both atoms' shortest: none", "structure": {"cell_A": [[6.348, 0.0, 0.0], [-3.174, 5.498, 0.0], [0.0, 0.0, 60.48]], "symbols": "Cl Cl Cl Sc Sc Cl Cl Cl Cl Cl Cl Sc Sc Cl Cl Cl Cl Cl Cl Sc Sc Cl Cl Cl Cl Cl Cl Sc Sc Cl Cl Cl S Pt S S Pt S S Pt S S Pt S S Pt S S Pt S S Pt S S Pt S S Pt S S Pt S S Pt S S Pt S S Pt S S Pt S S Pt S", "substrate_atoms": 32, "positions_from_the_learned_potential_A": [[4.08, 3.67, 7.66], [4.31, 0.13, 7.66], [1.13, 1.7, 7.66], [3.17, 1.83, 9.08], [6.34, 0.0, 9.08], [2.26, 3.66, 10.49], [5.21, 1.71, 10.49], [2.04, 0.13, 10.49], [0.92, 1.83, 13.56], [-2.05, 3.78, 13.56], [1.13, 5.38, 13.56], [-3.17, 5.5, 14.97], [-0.0, 3.67, 14.98], [-0.92, 1.83, 16.39], [-1.13, 5.38, 16.39], [2.05, 3.79, 16.39], [4.09, 0.0, 19.43], [1.13, 1.95, 19.43], [4.3, 3.54, 19.43], [-0.0, 3.67, 20.84], [3.17, 1.83, 20.85], [-0.92, 5.5, 22.26], [2.05, 3.55, 22.26], [-1.13, 1.95, 22.26], [4.1, 3.67, 25.31], [4.31, 0.13, 25.31], [1.14, 1.71, 25.31], [3.18, 1.84, 26.71], [0.01, 0.0, 26.71], [2.26, 3.67, 28.13], [5.23, 1.72, 28.13], [2.06, 0.12, 28.13], [-1.04, 1.83, 52.82], [1.07, 1.83, 51.64], [0.02, 0.0, 50.49], [-1.04, 1.84, 47.94], [1.08, 1.84, 46.78], [0.02, 0.01, 45.61], [-1.04, 1.84, 43.1], [1.08, 1.84, 41.93], [0.02, 0.01, 40.77], [-1.04, 1.84, 38.26], [1.08, 1.84, 37.09], [0.02, 0.01, 35.93], [-1.04, 1.84, 33.39], [1.08, 1.84, 32.24], [0.02, 0.01, 31.07], [2.13, 3.67, 52.82], [-2.1, 3.66, 51.64], [3.19, 1.83, 50.49], [2.14, 3.67, 47.94], [-2.1, 3.68, 46.78], [3.19, 1.84, 45.61], [2.14, 3.67, 43.1], [-2.1, 3.68, 41.93], [3.19, 1.84, 40.77], [2.14, 3.67, 38.26], [-2.1, 3.68, 37.09], [3.19, 1.84, 35.93], [2.14, 3.67, 33.39], [-2.09, 3.67, 32.24], [3.2, 1.84, 31.07], [2.13, 0.0, 52.82], [1.07, 5.5, 51.64], [0.02, 3.67, 50.49], [2.14, 0.01, 47.94], [4.25, 0.01, 46.78], [0.02, 3.67, 45.61], [2.14, 0.01, 43.1], [4.25, 0.01, 41.93], [0.02, 3.67, 40.77], [2.14, 0.01, 38.26], [4.25, 0.01, 37.09], [0.02, 3.67, 35.93], [2.14, 0.01, 33.39], [4.25, 0.01, 32.24], [0.02, 3.67, 31.07]], "relaxed_positions_A": [[4.08, 3.67, 7.66], [4.31, 0.13, 7.66], [1.13, 1.7, 7.66], [3.17, 1.83, 9.08], [6.34, 0.0, 9.08], [2.26, 3.66, 10.49], [5.21, 1.71, 10.49], [2.04, 0.13, 10.49], [0.92, 1.83, 13.56], [-2.05, 3.78, 13.56], [1.13, 5.38, 13.56], [-3.17, 5.5, 14.97], [0.0, 3.67, 14.98], [-0.92, 1.83, 16.39], [-1.13, 5.38, 16.39], [2.05, 3.79, 16.39], [4.09, 0.0, 19.43], [1.13, 1.95, 19.43], [4.3, 3.54, 19.43], [0.0, 3.67, 20.84], [3.17, 1.83, 20.85], [-0.92, 5.5, 22.26], [2.05, 3.55, 22.26], [-1.13, 1.95, 22.26], [4.1, 3.67, 25.29], [4.32, 0.13, 25.29], [1.14, 1.71, 25.29], [3.18, 1.84, 26.7], [0.01, 0.0, 26.71], [2.26, 3.67, 28.11], [5.23, 1.72, 28.11], [2.06, 0.12, 28.11], [-1.04, 1.83, 52.8], [1.07, 1.83, 51.62], [0.02, 0.0, 50.47], [-1.04, 1.84, 47.92], [1.08, 1.84, 46.76], [0.02, 0.01, 45.59], [-1.04, 1.84, 43.08], [1.08, 1.84, 41.92], [0.02, 0.01, 40.75], [-1.04, 1.84, 38.24], [1.08, 1.84, 37.07], [0.02, 0.01, 35.91], [-1.04, 1.84, 33.41], [1.08, 1.84, 32.25], [0.02, 0.01, 31.08], [2.13, 3.67, 52.8], [-2.1, 3.67, 51.62], [3.19, 1.83, 50.47], [2.14, 3.68, 47.92], [-2.1, 3.68, 46.76], [3.19, 1.84, 45.59], [2.14, 3.68, 43.08], [-2.1, 3.68, 41.92], [3.19, 1.84, 40.75], [2.14, 3.68, 38.24], [-2.1, 3.68, 37.07], [3.19, 1.84, 35.91], [2.14, 3.67, 33.41], [-2.1, 3.67, 32.25], [3.19, 1.84, 31.08], [2.13, 0.0, 52.8], [1.07, 5.5, 51.62], [0.02, 3.67, 50.47], [2.14, 0.01, 47.92], [4.25, 0.01, 46.76], [0.02, 3.67, 45.59], [2.14, 0.01, 43.08], [4.25, 0.01, 41.92], [0.02, 3.67, 40.75], [2.14, 0.01, 38.24], [4.25, 0.01, 37.07], [0.02, 3.67, 35.91], [2.14, 0.01, 33.41], [4.25, 0.01, 32.25], [0.02, 3.67, 31.07]], "largest_force_eV_per_A": 0.021}, "run_times": ["structure search with the learned potential PET-MAD and D3 (77 atoms): 161 s on 16 vCPUs (AMD EPYC).", "r²SCAN+rVV10 potentials and edges of a bulk crystal in our DFT code, 2 runs (3 to 8 atoms): 4 to 7 s each on 16 vCPUs (AMD EPYC).", "HSE06 band edges of a bulk crystal in our DFT code, 2 runs (3 to 8 atoms): 6 to 12 s each on 16 vCPUs (AMD EPYC, Intel Xeon).", "r²SCAN+rVV10 relaxation of a slab in our DFT code, 3 runs (32 to 77 atoms): 19 to 246 s each on 16 vCPUs (AMD EPYC, Intel Xeon).", "r²SCAN+rVV10 single point of a slab in our DFT code, 3 runs (32 to 77 atoms): 15 to 117 s each on 16 vCPUs (AMD EPYC, Intel Xeon)."]}